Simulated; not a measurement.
{"property": "migration barrier, by several methods", "host": "AlAs", "host_structure": "zinc-blende", "defect": "interstitial Sb", "charge": -1, "unpaired_electrons": 0, "definition": "The highest point of the lowest path that was found on which the guest can travel without end in at least one direction, counted from the defect's lowest form (a form is a relaxed local minimum), at a fixed charge and spin. As for diffusion in equilibrium, the path needn't pass through that form, though a guest that starts there has to get out of it first. The guest may take a host atom's site while that atom stays beside it (within 3.3 Å for the lowest form, unless the path has a lower one, and about 4.7 Å on the way, or 0.3 Å more in the larger cell). It leaves out the energy to form the defect, and any trapping at others. That path is r²SCAN's, for travel in all three dimensions. A rough first look in r²SCAN tried the charges +3, +1, 0 and −1. This one was taken as the lowest of those over part of the gap. It needn't be the stable one at a given Fermi level.", "in_every_method": "The structures are r²SCAN's, in fixed supercells on the host's r²SCAN lattice, and the other methods' values are at those. A method shares the doubts of those that it builds on. There is no zero-point, thermal or spin–orbit term, and the two functionals have no added dispersion term. The values are for supercells with no spin polarisation, and a state with opposite moments on two parts of the defect can be lower. A charged cell has a uniform background, and no correction, which would nearly cancel in a barrier.", "check_against_measurements": "The measured barriers were of guests and vacancies, mostly in silicon, all under 2.1 eV, and none of a halogen. RPA+ and CCSD(T) came no nearer than r²SCAN. The search can miss a lower form or path, which no later method would mend, and a measured barrier can include trapping or be along a harder direction.", "methods": [{"method": "r²SCAN", "program": "dft", "how": "Plane-wave PAW DFT, on the host's r²SCAN lattice, with the supercell fixed and all atoms free. Forms were relaxed from many starts and joined by climbing-image elastic bands, in r²SCAN at 420 eV, in 64 sites with 2×2×2 k-points. The search then went on from its low forms and hops in 216 sites with one mean-value k-point. In all it took 116 relaxations and 77 bands in r²SCAN. r²SCAN's barrier is from single points on the deciding structures, at 520 eV with 2×2×2 k-points. Those runs were made earlier, and aren't among the times below.", "known_error": "It missed 20 measured barriers in covalent semiconductors by 0.11 eV on average (at worst 0.75 too low).", "doubts": ["Some of these results are doubtful; see the notes after them."], "barrier_eV": 0.7, "notes_on_the_results": {"doubts": ["In r²SCAN a form with the displaced host atom further from the guest, or the host further rearranged, lies up to 0.6 eV below the lowest compact form. It isn't the zero here, so the barrier may be too low by that much, or the defect may break up before it travels."]}}, {"method": "HSE06", "program": "dft", "how": "r²SCAN's value, plus the change from r²SCAN to HSE06 in self-consistent single points, in 64 sites at 520 eV with 2×2×2 k-points.", "known_error": "It missed 20 measured barriers in covalent semiconductors by 0.14 eV on average (at worst 0.76 too low).", "barrier_eV": 0.74}, {"method": "RPA+ on r²SCAN's orbitals", "program": "dft", "how": "r²SCAN's value, plus the change from r²SCAN to exact exchange with random-phase correlation and a local short-range correction, evaluated once on r²SCAN's orbitals. That is for the whole cell of 64 sites at 500 eV, without the cores' correlation, at the one k-point (½, ½, 0).", "known_error": "It missed 19 measured barriers in covalent semiconductors by 0.11 eV on average (at worst 0.78 too low). Another k-point moved its change by up to 0.24 eV in a test with a small gap, and by 0.03 or less in four others.", "barrier_eV": 0.73, "each_run_with_its_scf": ["11.5 minutes on 32 vCPUs, with 19 GiB", "17.1 minutes on 32 vCPUs, with 19 GiB"]}, {"method": "RPA+ on HSE06's orbitals", "program": "dft", "how": "HSE06's value, plus the change from HSE06 to exact exchange with random-phase correlation and a local short-range correction, evaluated once on HSE06's orbitals. That is for the whole cell of 64 sites at 500 eV, without the cores' correlation, at the one k-point (½, ½, 0).", "known_error": "It missed 20 measured barriers in covalent semiconductors by 0.11 eV on average (at worst 0.77 too low). Other k-points moved its change by up to 0.05 eV in five hops in Si and Ge.", "barrier_eV": 0.73, "each_run_with_its_scf": ["47.2 minutes on 32 vCPUs, with 26 GiB", "30.7 minutes on 32 vCPUs, with 25 GiB"]}, {"method": "CCSD(T) embedded in RPA+", "program": "dft", "how": "The value in RPA+ on HSE06's orbitals, plus the change when coupled cluster with singles, doubles and perturbative triples replaces it for 88 electrons on and around 1 Sb, 7 Al and 4 As, in the same cell and at the same k-point. It keeps about 8 to 11 virtual natural orbitals for each occupied one, with an MP2 correction for more. The rest of the crystal stays in RPA+.", "known_error": "It missed 20 measured barriers in covalent semiconductors by 0.11 eV on average (at worst 0.73 too low). A larger region or more virtual orbitals moved it by up to 0.03 eV in five simple closed-shell hops.", "barrier_eV": 0.73, "each_run_with_its_scf_and_rpa": ["115.8 minutes on 60 vCPUs, with 56 GiB", "113.7 minutes on 60 vCPUs, with 56 GiB"]}], "warnings_in_those_runs": {"correlation_precision": "With these settings, the correlated method runs partly below double precision."}, "structures": {"about": "r²SCAN's places in the smaller cell, in Å, of the atoms near the change, at the minimum and then at the saddle, where like atoms are paired by nearness. The saddle needn't lie beside the minimum, so the arrows needn't show a single hop, and an atom's periodic image may be nearer to the guest than the place that is shown. A star marks CCSD(T)'s region.", "unit_cell_ang": [[5.678, 0.0, 0.0], [0.0, 5.678, 0.0], [0.0, 0.0, 5.678]], "supercell_ang": [[0.0, -11.356, 0.0], [-11.356, 0.0, 0.0], [0.0, 0.0, -11.356]], "atoms": ["Sb* 0.00 0.00 0.00 → 0.49 -0.49 -0.01", "Al* 0.80 -0.80 -2.19 → 0.49 -0.49 -2.45", "As* 2.09 -2.09 -0.42 → 2.43 -2.43 -0.02", "As* -1.83 1.83 0.16 → -1.45 1.45 -0.02", "Al* -2.54 2.54 -1.93 → -2.46 2.46 -1.87", "Al* 3.44 -3.44 -1.83 → 3.44 -3.44 -1.87", "As* -0.95 -2.00 -3.32 → -1.03 -2.01 -3.43", "As* 2.00 0.95 -3.32 → 2.01 1.03 -3.43", "Al* 0.48 -3.28 1.05 → 0.49 -3.32 1.11", "Al* 3.28 -0.48 1.05 → 3.32 -0.49 1.11", "Al* 0.46 2.39 1.12 → 0.49 2.34 1.10", "Al* -2.39 -0.46 1.12 → -2.34 -0.49 1.10", "As -3.91 3.91 -0.39 → -3.82 3.82 -0.37", "As -3.85 0.91 2.58 → -3.81 0.91 2.53", "As -0.91 3.85 2.58 → -0.91 3.81 2.52"]}, "run_times": ["r²SCAN single point, in the DFT code, 2 runs (65 atoms): 13 to 14 s each on 16 vCPUs (AMD EPYC).", "HSE06 single point, in the DFT code, 2 runs (65 atoms): 80 to 100 s each on 16 vCPUs (AMD EPYC).", "RPA+ single point on r²SCAN's orbitals, in the DFT code, 2 runs (65 atoms): 688 to 1,030 s each on 32 vCPUs (AMD EPYC, Intel Xeon).", "RPA+ single point on HSE06's orbitals, in the DFT code, 2 runs (65 atoms): 1,841 to 2,832 s each on 32 vCPUs (Intel Xeon).", "CCSD(T) within RPA+ single point on HSE06's orbitals, in the DFT code, 2 runs (65 atoms): 6,821 to 6,946 s each on 60 vCPUs (Intel Xeon)."]}